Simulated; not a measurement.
{"formula": "MnTi4S8", "space_group": "C2/m", "property": "Bader charges", "method": {"name": "r²SCAN, with Bader's analysis of the density", "program": "our DFT code", "known_error": "In our tests on over 100 crystals, our DFT code's and VASP's mean charges of an element differed by 0.01 e in the median, and by about 0.3 e at most, in perchlorates, where our DFT code's match a calculation with all the electrons."}, "notes": ["Sites are numbered by element in the order of the structure's list, and are given only where an element's atoms differ by 0.05 e or more.", "A Bader charge is not an oxidation state: in a salt it's usually smaller, and in an alloy it also counts how the atoms share the space.", "Our own script averages the atoms' charges, and gives any maximum of the density on a bond between two like atoms of a non-metal or metalloid to those atoms.", "Electrons between the atoms, as in an electride, count as an atom's unless the density has a maximum there.", "The remaining notes are on the crystal's structure and ground state.", "Without a U, r²SCAN can turn an insulating sulfide or selenide with moments into a metal, as r²SCAN did GaV₄S₈ in our tests, though most such metals had no gap in HSE06 either.", "r²SCAN can give a metal moments that are too large, or that the real one lacks, and can choose the wrong order."], "caution": "The crystal's structure or ground state is in some doubt; see the notes after the results.", "structure": {"cell": {"a": 11.897, "b": 6.875, "c": 8.363, "beta": 134.78}, "sites": [["Mn", "2a", 0, 0, 0], ["Ti", "4h", 0, 0.2594, 0.5], ["Ti", "4i", 0.2585, 0, 0.0061], ["S", "4i", 0.031, 0, 0.3302], ["S", "4i", 0.4617, 0, 0.6664], ["S", "8j", 0.2132, 0.2478, 0.1691]], "relaxed_in": "r²SCAN", "starting_structure": "a guess, made by putting other elements into another crystal's structure, and relaxing or resizing it with learned potentials"}, "values": {"mean_charges_e": {"Mn": 1.27, "Ti": 1.79, "S": -1.05}, "charges_of_unlike_sites_e": {"S1": -1.08, "S2": -0.98, "S3": -1.08}, "mean_basin_volumes_Å3": {"Mn": 10.8, "Ti": 8.9, "S": 24.5}}, "ground_state": {"method": "r²SCAN", "program": "our DFT code", "energy_above_hull_meV_per_atom": 0, "magnetic_order": "ferrimagnetic", "kind_of_order_is_decided_in_this_method": false}, "notes_on_the_results": {"notes": ["The remaining notes are on the crystal's structure and ground state.", "The magnetic order is undecided, since the lowest states are too close to rank with confidence."]}, "run_times": {"this_property": ["Our DFT code, r²SCAN single point with Bader charges (13 atoms, 392 k-points, spin-polarised): 40 s on 16 vCPUs (AMD EPYC)."]}}